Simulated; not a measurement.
{"material": "P4/mbm YB₄(100) on P-6m2 InSe(0001)", "family": "metals on semiconductors and insulators", "design": {"substrate": "InSe P-6m2", "film": "YB4", "fit": 1}, "method": "One abrupt interface between two stoichiometric slabs in vacuum, at 0 K, with the film strained to the substrate. Indices are on the axes of each space group's standard setting. Each crystal was relaxed beforehand in r²SCAN+rVV10 in VASP. The learned potential PET-MAD ranked its faces and endings, and with D3 chose the arrangement, and but for magnetic metals and some other magnets set the film's thinning and inner displacements and each slab's far face, which DFT holds as they are. r²SCAN+rVV10 in our DFT code (PAW, 480 eV, dipole correction) relaxed up to 6 Å on each side of the interface, and the same atoms of each slab alone, for up to three pairs of endings. The values are those of the pair with the highest work of separation less the cost of its two cuts, which is the potential's less what the bare slabs gain in DFT. Band edges are those of the unstrained bulk crystals in HSE06, plus any spin–orbit shift from r²SCAN in VASP, lined up by the atoms' potentials in each slab's middle, and followed to the interface along any field there.", "check_against_measurements": {"summary": "The barriers were compared with published measurements on 249 pairs, whatever face was measured and with a pair's two barriers related by its measured gap, and were 0.45 eV off for electrons and 0.53 for holes (root mean square), with the largest misses on wide gaps. Their differences between two substrates under one metal beat predicting none, though for electrons only narrowly without the gaps of over 5 eV, but those between two metals on one substrate didn't: they were 0.44 eV off against 0.38, though 70% of those measured at 0.2 eV or more had the right sign. The works were compared with those of 62 pairs, mostly from liquid drops on ceramics or glass and then raised by 28% (the median by which the solid metals' calculated surface energies exceed their liquids' measured surface tensions), and were 0.76 J/m² too high on average, most of all on nitrides, SiC and diamond, and their differences were worse than predicting none (1.04 against 0.54 J/m²). The dipole is unchecked. Where two metals' barriers were calculated to differ by 0.65 eV or more, the measured difference was typically a third of that, so a ranking of metals is the calculation's, and may not hold in real contacts. The 25 electron barriers that were calculated at 0.6 eV or less, with 1.5 eV or more for holes, were 0.5 eV too low on average. About a fifth of the library was added after this comparison: most of its magnets, ordered alloys and semimetals, every crystal of over 24 atoms, and those with Pr, Nd or a noble gas. Eleven electron barriers with those metals, seven of them Cr's, were then 0.77 eV off, or 0.43 without Cr on BN, which was 2.2 eV too low. Three more were stopped unfinished.", "properties": {"electron barrier": {"bar": "missed, with an error in a change of substrate of 0.63 eV, against a bar of 0.40 and 1.31 for predicting no change", "least_change_taken_as_resolved": "0.65 eV"}, "hole barrier": {"bar": "missed, with an error in a change of substrate of 0.80 eV, against a bar of 0.40 and 1.71 for predicting no change", "least_change_taken_as_resolved": "0.8 eV"}}, "failed": {"a barrier's change between two metals on one substrate": "an error of 0.44 eV, against a bar of 0.40 and 0.38 for predicting no change", "work of separation": "an error in a change of 1.04 J/m², against a bar of 0.45 and 0.54 for predicting no change"}}, "known_limit": "Against measurements of liquid metals on crystals with a gap, this method's works of separation did worse than predicting no change. They are those of ideal, clean faces, and can be many times the measured ones, above all on diamond, SiC and nitrides.", "warnings": ["Nothing tests how far the two crystals would react in time, or whether this interface could be grown. Other faces, endings or oxygen contents can give very different values."], "caution": "Some of these results are doubtful; see the notes after them.", "substrate": {"formula": "InSe", "space_group": "P-6m2", "lattice_lengths_A": [4.026, 4.026, 16.891], "face": "(0001)", "cells_in_the_ending": 1, "outer_planes_before_relaxing": "Se, In at 1.3 Å", "on_the_relaxed_bare_face": "each element's outermost atom lies at a depth of 0.0 Å for Se and 1.3 Å for In", "hse06_gap_eV": 1.1, "r2scan_rvv10_gap_without_spin_orbit_coupling_eV": 0.79, "spin_orbit_coupling_included": true, "bare_ionisation_energy_eV": 5.66, "bare_electron_affinity_eV": 4.56}, "film": {"formula": "YB4", "space_group": "P4/mbm", "lattice_lengths_A": [7.096, 7.096, 4.013], "face": "(100)", "cells_in_the_ending": 1, "outer_planes_before_relaxing": "YB, B at 0.7 Å, B₃ at 1.2 Å, B at 1.6 Å", "on_the_relaxed_bare_face": "each element's outermost atom lies at a depth of 0.0 Å for B and 0.0 Å for Y", "note": "The lattice lengths are the unstrained crystal's, and the bare levels the strained film's.", "bare_work_function_eV": 3.83}, "fit": "1 cell of YB₄(100) on 2 of InSe(0001), with [001] along [11-20], in 28.1 Å² and 72 atoms; the film is strained by +0.3% and −1.7% in the plane and +0.3% along its normal", "values": {"electron_barrier_eV": 0.8, "hole_barrier_eV": 0.3, "work_of_separation_J_per_m2": 1.12, "shortest_distance_across_A": 1.98, "interface_dipole_eV": -1.54}, "standard_errors": {}, "definitions": {"electron_barrier_eV": "The substrate's conduction edge less the Fermi level.", "hole_barrier_eV": "The Fermi level less the substrate's valence edge.", "work_of_separation_J_per_m2": "The energy to part the interface into two relaxed slabs, with the film still strained.", "shortest_distance_across_A": "The shortest distance between an atom of the substrate and one of the film.", "interface_dipole_eV": "How far joining raises the film's levels against the substrate's, from where a common vacuum level puts them."}, "search": ["the learned potential PET-MAD, with D3's dispersion, relaxed 32 placings, and has a work of separation of 1.10 J/m² for this one", "InSe ends, before relaxing and in one cell of its face, in Se, In at 1.3 Å", "YB₄ ends, before relaxing and in one cell of its face, in YB, B at 0.7 Å, B₃ at 1.2 Å, B at 1.6 Å"], "other_endings": [], "bonding": "shortest distance across 1.98 Å (B–Se, the film's atom first); contacts within 1.17 times their covalent radii and 0.7 Å of both atoms' shortest: B–Se 3.6 per nm² at 1.98 Å, Y–Se 3.6 per nm² at 2.89 Å", "structure": {"cell_A": [[4.026, 0.0, 0.0], [0.0, 6.973, 0.0], [0.0, 0.0, 60.48]], "symbols": "Se In In Se Se In In Se Se In In Se Se In In Se Se In In Se Se In In Se Se In In Se Se In In Se Y B B B B B B B B Y Y B B B B B B B B Y Y B B B B B B B B Y Y B B B B B B B B Y", "substrate_atoms": 32, "positions_from_the_learned_potential_A": [[0.0, 0.01, 7.29], [0.0, 2.33, 8.56], [0.0, 2.32, 11.35], [0.0, 0.0, 12.62], [2.01, 1.16, 15.74], [0.0, 0.0, 17.01], [0.0, 0.0, 19.8], [2.01, 1.16, 21.07], [0.0, 0.0, 24.19], [0.0, 2.32, 25.45], [0.0, 2.32, 28.24], [0.0, 0.0, 29.51], [2.01, 1.16, 32.63], [0.05, 6.96, 33.92], [3.19, 1.51, 36.43], [1.15, 2.63, 38.23], [2.02, 3.49, 7.29], [2.02, 5.82, 8.56], [2.01, 5.81, 11.35], [2.01, 3.49, 12.62], [0.0, 4.65, 15.74], [2.01, 3.49, 17.01], [2.01, 3.49, 19.8], [0.0, 4.65, 21.07], [2.01, 3.49, 24.19], [2.01, 5.81, 25.45], [2.01, 5.81, 28.24], [2.01, 3.49, 29.51], [0.0, 4.65, 32.63], [2.02, 3.51, 34.0], [1.24, 5.39, 36.21], [3.25, 5.99, 37.94], [3.14, 0.39, 53.18], [1.12, 5.58, 53.19], [1.12, 2.31, 52.41], [1.12, 3.96, 52.37], [3.96, 5.17, 52.01], [2.32, 5.17, 52.02], [1.12, 6.4, 51.62], [1.12, 1.08, 51.32], [1.12, 4.92, 50.72], [3.14, 2.99, 50.71], [3.14, 6.4, 49.71], [1.13, 1.41, 49.63], [1.13, 4.54, 49.04], [1.13, 2.89, 48.67], [2.33, 1.67, 48.4], [3.95, 1.66, 48.4], [1.13, 0.43, 48.13], [1.13, 5.75, 47.78], [1.12, 1.92, 47.15], [3.14, 3.89, 47.11], [3.14, 0.39, 46.14], [1.13, 5.4, 46.1], [1.13, 2.27, 45.47], [1.13, 3.92, 45.13], [3.95, 5.15, 44.84], [2.33, 5.15, 44.84], [1.13, 6.38, 44.58], [1.12, 1.06, 44.2], [1.13, 4.88, 43.62], [3.14, 2.91, 43.56], [3.14, 6.47, 42.59], [1.13, 1.43, 42.51], [1.12, 4.53, 41.92], [1.13, 2.9, 41.58], [2.33, 1.68, 41.25], [3.95, 1.68, 41.25], [1.13, 0.44, 40.96], [1.13, 5.8, 40.92], [1.13, 1.93, 40.09], [3.14, 4.03, 40.02]], "relaxed_positions_A": [[0.0, 0.01, 7.29], [0.0, 2.33, 8.56], [0.0, 2.32, 11.35], [0.0, 0.0, 12.62], [2.01, 1.16, 15.74], [0.0, 0.0, 17.01], [0.0, 0.0, 19.8], [2.01, 1.16, 21.07], [0.0, 0.0, 24.19], [0.0, 2.32, 25.45], [0.0, 2.32, 28.24], [0.0, 0.0, 29.51], [2.01, 1.16, 32.63], [0.06, 6.95, 33.9], [3.13, 1.53, 36.34], [1.1, 2.69, 38.22], [2.02, 3.49, 7.29], [2.02, 5.82, 8.56], [2.01, 5.81, 11.35], [2.01, 3.49, 12.62], [0.0, 4.65, 15.74], [2.01, 3.49, 17.01], [2.01, 3.49, 19.8], [0.0, 4.65, 21.07], [2.01, 3.49, 24.19], [2.01, 5.81, 25.45], [2.01, 5.81, 28.24], [2.01, 3.49, 29.51], [0.0, 4.65, 32.63], [2.01, 3.52, 34.01], [1.23, 5.41, 36.24], [3.25, 6.04, 37.99], [3.12, 0.4, 53.16], [1.1, 5.59, 53.17], [1.1, 2.31, 52.39], [1.1, 3.97, 52.35], [3.93, 5.18, 52.0], [2.3, 5.18, 52.0], [1.1, 6.41, 51.6], [1.1, 1.09, 51.3], [1.1, 4.93, 50.7], [3.11, 3.0, 50.69], [3.11, 6.41, 49.69], [1.1, 1.42, 49.61], [1.1, 4.55, 49.02], [1.1, 2.9, 48.65], [2.3, 1.67, 48.38], [3.93, 1.67, 48.38], [1.1, 0.44, 48.11], [1.1, 5.76, 47.76], [1.1, 1.93, 47.13], [3.12, 3.9, 47.09], [3.12, 0.4, 46.12], [1.1, 5.41, 46.08], [1.1, 2.28, 45.45], [1.1, 3.93, 45.11], [3.93, 5.16, 44.83], [2.3, 5.16, 44.83], [1.1, 6.39, 44.56], [1.1, 1.08, 44.19], [1.1, 4.87, 43.6], [3.12, 2.94, 43.55], [3.12, 6.47, 42.57], [1.1, 1.43, 42.5], [1.09, 4.52, 41.91], [1.1, 2.9, 41.55], [2.3, 1.67, 41.23], [3.92, 1.68, 41.23], [1.1, 0.45, 40.95], [1.11, 5.81, 40.93], [1.1, 1.93, 40.06], [3.1, 3.98, 40.0]], "largest_force_eV_per_A": 0.011}, "notes_on_the_results": {"warnings": ["The joined cell has rearranged, moving an atom of In in InSe by 2.1 Å, and another search could end elsewhere."]}, "run_times": ["structure search with the learned potential PET-MAD and D3 (72 atoms): 109 s on 16 vCPUs (AMD EPYC).", "r²SCAN+rVV10 potentials and edges of a bulk crystal in our DFT code (8 atoms): 7 s on 16 vCPUs (AMD EPYC).", "HSE06 band edges of a bulk crystal in our DFT code (8 atoms): 10 s on 16 vCPUs (AMD EPYC).", "r²SCAN+rVV10 relaxation of a slab in our DFT code, 3 runs (32 to 72 atoms): 29 to 131 s each on 16 vCPUs (Intel Xeon).", "r²SCAN+rVV10 single point of a slab in our DFT code, 3 runs (32 to 72 atoms): 62 to 231 s each on 16 vCPUs (Intel Xeon)."]}